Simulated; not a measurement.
{"formula": "Y5Ga2As", "space_group": "I4/mcm", "property": "Bader charges", "method": {"name": "r²SCAN, with Bader's analysis of the density", "program": "our DFT code", "known_error": "In our tests on over 100 crystals, our DFT code's and VASP's mean charges of an element differed by 0.01 e in the median, and by about 0.3 e at most, in perchlorates, where our DFT code's match a calculation with all the electrons."}, "notes": ["Sites are numbered by element in the order of the structure's list, and are given only where an element's atoms differ by 0.05 e or more.", "A Bader charge is not an oxidation state: in a salt it's usually smaller, and in an alloy it also counts how the atoms share the space.", "Our own script averages the atoms' charges, and gives any maximum of the density on a bond between two like atoms of a non-metal or metalloid to those atoms.", "Electrons between the atoms, as in an electride, count as an atom's unless the density has a maximum there."], "caution": "The crystal's structure or ground state is in some doubt; see the notes after the results.", "structure": {"cell": {"a": 8.015, "c": 12.507}, "sites": [["Y", "4c", 0, 0, 0], ["Y", "16l", 0.1577, 0.6577, 0.1459], ["Ga", "8h", 0.3569, 0.8569, 0], ["As", "4a", 0, 0, 0.25]], "relaxed_in": "r²SCAN", "starting_structure": "a guess, made by putting other elements into a known structure and scaling its cell"}, "values": {"mean_charges_e": {"Y": 1.33, "Ga": -2.19, "As": -2.07}, "charges_of_unlike_sites_e": {"Y1": 1.49, "Y2": 1.3}, "mean_basin_volumes_Å3": {"Y": 19.2, "Ga": 32.8, "As": 36.9}, "electrons_outside_the_atoms_per_formula_unit": 0.23}, "ground_state": {"method": "r²SCAN", "program": "our DFT code", "energy_above_hull_meV_per_atom": 85, "magnetic_order": "ferromagnetic", "kind_of_order_is_decided_in_this_method": false}, "notes_on_the_results": {"notes": ["The density has maxima away from the nuclei, whose 0.23 electrons per formula unit belong to no atom.", "The remaining notes are on the crystal's structure and ground state.", "The magnetic order is undecided, since the lowest states are too close to rank with confidence. DFT often gives a metal weak moments that the real one lacks, so this one's may not be real."]}, "run_times": {"this_property": ["Our DFT code, r²SCAN single point with Bader charges (16 atoms, 6×6×6 k-mesh, spin-polarised): 73 s on 16 vCPUs (Intel Xeon)."]}}